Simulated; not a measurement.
{"film": "amorphous In–Zn oxide (In:Zn = 1:5)", "defect": "an oxygen vacancy", "series": "Oxygen vacancies in amorphous In–Zn oxide (In:Zn = 1:5), from site to site", "method": "Plane-wave PAW DFT in our DFT code, at the one k-point (¼, ¼, ¼) and at the film's own fixed lattice. r²SCAN found the structures, with the middle of a smooth cutoff at 330 eV in the searches and then at 540 eV. HSE06, DD-PBE0 and HISS are single points at those structures, at 510 eV. DD-PBE0 has 1/ε∞ = 0.253 of exact exchange, by the film's calculated ε∞, and HISS is a double range-separated hybrid. An even number of electrons was relaxed without spin, and then tested for a lower magnetic state in r²SCAN, but in the hybrids only at saddles with a narrow gap. \"HSE06, relaxed\" is no single point, but has each structure converged again in HSE06. At each charge DFT relaxed starting structures about the site, and for a full shell that stayed there a learned potential proposed more. The lowest form at the site was taken, which needn't be the lowest in the cell. Where hops were searched, it then settled, step by step, into any lower minimum that it reaches with its electrons kept, either over less than 0.2 eV or, if that minimum is no hop away, by a way no higher than its lowest hop. Values are for the settled form unless they say otherwise. A vacancy lies at that O site of the perfect film which is left over when all O are matched to those by the least movement, so it can move while trapped electrons stay on some of the same metals. An ionised one often settles at another site, and its main level then includes that move. Annealing, which wasn't done, would let an ionised one find lower sites and the glass close up further about it, and so raise its levels. A hop moves an O or H by over 1.5 Å to another site, or changes what an H is bonded to. It keeps any trapped electrons at every minimum and saddle on its way, and in r²SCAN has a barrier back of at least 0.15 eV. Its barrier is r²SCAN's highest saddle over the start, with no zero-point energy or correction for images. Where it has several, those within 0.1 eV of that one were tested too, and some lower ones, as where its prefactor is large. Its rate adds the waiting time over any of them that lengthens the wait by a quarter or more in some method. An untested one may still be the slowest. A rate is along that one way, and counts no time in any minimum but the start. A hop's end may fall further. A single hop may be undone, so these aren't the activation energies of diffusion. Climbing-image nudged elastic bands (NEBs) ran towards the likeliest neighbouring minima. A saddle was sought at each hump, and any that converged was relaxed down both sides, until saddles, or NEBs with no hump, joined the two ends, or a few rounds had run. The lowest hops found are given, with each sort of end in turn. Rates are from harmonic transition-state theory with quantum modes and no thermal expansion, times Skodje and Truhlar's tunnelling factor for a parabolic barrier. A prefactor is one saddle's rate divided by exp(−barrier/kT), so it includes the zero-point energy, which the barrier leaves out. Every method's rate has r²SCAN's prefactor, in which any other mode within 15 cm⁻¹ of zero counts as 15. The modes are the whole cell's, at the lower cutoff. Structures and charges are r²SCAN's. In, Ga and Zn count as bonded to O within 2.65, 2.35 and 2.5 Å, and to H within 2.45, 2.2 and 2.25. A bond to O is broken or made if it passes that by 0.15 Å on both sides. Coordinates are in Å from the O, the vacant site, the H or the middle of two H.", "film's_making": "The film is modelled by 6 cubic, periodic and stoichiometric cells of 150 atoms, with no surface and no hydrogen of their own. A learned potential cooled each from a melt, at 30 K/ps from 1,900 to 700 K, at no pressure. Most compositions were cooled more slowly, but those like this one then tend to crystallise. 2 more of this film's cells were dropped for beginning to crystallise. r²SCAN relaxed the cells to zero pressure, though a cube keeps a shear stress of about 1 GPa, and aged them: it put a vacancy (neutral, and +2) or a proton at each O, or a hydride beside each metal atom, relaxed, undid that and relaxed again, and kept any form that was over 0.04 eV lower with no O–O or metal–metal bond. A wider search can still find lower ones. A sputtered or ALD film isn't made so, and its structure may differ.", "known_errors": "At 34 sites r²SCAN's search was repeated with twice the effort and another seed. Of their 50 lowest barriers, 37 stayed within 0.05 eV. The rest moved by a median of 24%, and three several-fold, mostly as the defect began in another form. At the full cutoff and with opposite finite differences, 12 hops' r²SCAN prefactors moved by 0.08 of a decade (root mean square; 20%), but the harmonic approximation itself wasn't tested. Converged again in cells eight times as large, in r²SCAN at the lower cutoff, 61 barriers moved by 0.10 eV (root mean square; 12% of their mean), and most where the defect rearranges the film widely. Nine more had saddles whose filled level lay over r²SCAN's conduction edge or within 0.3 eV of it, and at least four of those ionised. Even with their electrons kept at the defect, the nine fell by 25% on average (17% in HSE06 at those structures), and two by over 75%. At the same structures, 31 r²SCAN barriers differed in VASP by 0.05 eV (root mean square; 6%). Against the RPA at the same structures, 36 barriers of defects with H were on average 12% lower in r²SCAN, and 7 to 8% in HSE06 and DD-PBE0, while HISS's scattered by 12%. For 24 of bare vacancies, the root mean square difference was 5% in HSE06 and DD-PBE0, 10% in r²SCAN and 14% in HISS. ", "lab_check": "We found no measured barrier or rate that is known to be this defect's, so these values are unchecked. Models of films' anneals and transistors' drift that were built on like calculations have missed their tests against measurements.", "cell": {"atoms": "In12 Zn60 O78", "side_Å": 12.29, "film's_density_g/cm³": 5.92}, "site": "cell 4, site 76 (InZn3), an O that was chosen at random, apart from its cell's others", "charges": [{"charge": "+2", "start": {"vacant_O_site_in_the_perfect_film": {"its_metals_(and_how_many_O_each_has)": "Zn at 1.96 Å (4 O), Zn at 1.97 Å (5 O), Zn at 1.99 Å (4 O), In at 2.25 Å (6 O)", "Bader_charge_e": -1.29, "electron's_potential_energy_over_the_mean_at_O_eV": 0.2}}, "search": "12 relaxations at neighbouring places, 23 NEBs and 23 saddles", "hops": [{"hop": "the vacancy moves", "saddles_on_the_way": 2, "film's_change": {"furthest_move": "O by 2.19 Å", "move_over_0.5_Å": "8 O and 4 Zn", "bonds_broken": "1 In–O and 5 Zn–O", "bonds_made": "2 In–O and 5 Zn–O"}, "saddle": {"its_unstable_mode_moves_most": "O", "moving_O's_metals": "Zn at 1.84 Å (4 O), Zn at 1.98 Å (4 O), In at 2.09 Å (6 O)", "atoms_within_3.5_Å_of_the_moving_O_xyz": "O 0.00 0.00 0.00; Zn -0.26 -1.04 1.50; Zn 0.54 0.23 -1.89; In 0.08 2.01 0.56; O 0.30 -2.61 0.12; O -0.76 1.18 2.41; Zn 2.63 0.12 1.06; O 0.31 2.15 -1.84; Zn 1.88 -2.14 -0.95; O -0.92 -0.80 -2.76; In -1.25 -2.47 -1.31; O 2.29 -0.56 -1.97; O 2.17 1.92 1.06; O -1.89 2.54 -0.26; Zn -3.20 1.30 0.34", "imaginary_wavenumber_cm⁻¹": 104}, "end": {"metals_about_the_emptied_site": "InZn3"}, "end_over_the_start_eV": {"r²SCAN": -0.06, "HSE06": -0.04, "DD-PBE0": -0.04, "HISS": -0.03, "HSE06, relaxed": -0.03}, "barrier_eV": {"r²SCAN": 0.57, "HSE06": 0.61, "DD-PBE0": 0.6, "HISS": 0.5, "HSE06, relaxed": 0.61}, "barrier's_range_across_methods": {"eV": 0.11, "percent_of_their_mean": 18}, "zero-point_change_eV": 0.03, "rates": {"100 °C": {"prefactor_THz": 7.3, "log10_of_the_rate_per_second": {"r²SCAN": 5.1, "HSE06": 4.6, "DD-PBE0": 4.7, "HISS": 6.1, "HSE06, relaxed": 4.6}, "range_in_decades": 1.4}, "250 °C": {"prefactor_THz": 9.3, "log10_of_the_rate_per_second": {"r²SCAN": 7.5, "HSE06": 7.1, "DD-PBE0": 7.2, "HISS": 8.1, "HSE06, relaxed": 7.1}, "range_in_decades": 1.0}, "400 °C": {"prefactor_THz": 10.0, "log10_of_the_rate_per_second": {"r²SCAN": 8.7, "HSE06": 8.5, "DD-PBE0": 8.5, "HISS": 9.3, "HSE06, relaxed": 8.5}, "range_in_decades": 0.8}}}, {"hop": "the vacancy moves", "saddles_on_the_way": 3, "film's_change": {"furthest_move": "O by 2.09 Å", "move_over_0.5_Å": "7 O and 2 Zn", "bonds_broken": "2 In–O and 4 Zn–O", "bonds_made": "6 Zn–O"}, "saddle": {"its_unstable_mode_moves_most": "O", "moving_O's_metals": "Zn at 1.95 Å (4 O), In at 2.04 Å (4 O), In at 2.06 Å (5 O)", "atoms_within_3.5_Å_of_the_moving_O_xyz": "O 0.00 0.00 0.00; Zn 0.91 1.55 0.76; In -0.92 -0.88 1.59; In 0.29 -0.41 -2.00; Zn 2.21 -1.23 0.75; O 1.77 0.35 2.08; O -0.66 2.61 1.19; O -0.15 -2.51 -1.63; In -1.95 2.40 -0.36; O -1.89 -2.51 0.67; O 1.48 1.33 -2.58; O 3.19 -0.36 -0.76; O -1.46 0.13 -3.00; O -2.69 0.19 2.09; Zn -0.06 -3.48 0.07; O 2.32 2.60 -0.01", "imaginary_wavenumber_cm⁻¹": 115}, "end": {"metals_about_the_emptied_site": "In3Zn"}, "end_over_the_start_eV": {"r²SCAN": 0.12, "HSE06": 0.08, "DD-PBE0": 0.09, "HISS": 0.09, "HSE06, relaxed": 0.08}, "barrier_eV": {"r²SCAN": 0.67, "HSE06": 0.7, "DD-PBE0": 0.71, "HISS": 0.73, "HSE06, relaxed": 0.71}, "barrier's_range_across_methods": {"eV": 0.06, "percent_of_their_mean": 9}, "zero-point_change_eV": 0.0, "rates": {"100 °C": {"prefactor_THz": 5.3, "log10_of_the_rate_per_second": {"r²SCAN": 3.7, "HSE06": 3.2, "DD-PBE0": 3.2, "HISS": 2.8, "HSE06, relaxed": 3.2}, "range_in_decades": 0.8}, "250 °C": {"prefactor_THz": 5.5, "log10_of_the_rate_per_second": {"r²SCAN": 6.3, "HSE06": 6.0, "DD-PBE0": 5.9, "HISS": 5.7, "HSE06, relaxed": 5.9}, "range_in_decades": 0.6}, "400 °C": {"prefactor_THz": 5.6, "log10_of_the_rate_per_second": {"r²SCAN": 7.7, "HSE06": 7.5, "DD-PBE0": 7.4, "HISS": 7.3, "HSE06, relaxed": 7.5}, "range_in_decades": 0.5}}}, {"hop": "the vacancy moves", "saddles_on_the_way": 1, "film's_change": {"furthest_move": "O by 2.40 Å", "move_over_0.5_Å": "2 O", "bonds_broken": "1 In–O and 1 Zn–O", "bonds_made": "1 In–O and 1 Zn–O"}, "saddle": {"its_unstable_mode_moves_most": "O", "moving_O's_metals": "Zn at 1.94 Å (4 O), Zn at 1.96 Å (4 O), Zn at 2.08 Å (4 O), Zn at 2.46 Å (4 O)", "atoms_within_3.5_Å_of_the_moving_O_xyz": "O 0.00 0.00 0.00; Zn -1.04 0.86 -1.40; Zn 1.55 -1.17 -0.23; Zn -0.46 1.64 1.19; Zn -1.46 -1.97 -0.30; O -2.19 1.40 0.18; O 1.41 -1.79 1.65; O 2.58 0.08 -1.42; O -2.13 -1.64 1.43; O 0.06 2.35 -2.08; Zn -0.40 -1.75 2.59; In 2.06 2.03 -1.52; Zn -3.13 -0.03 0.99", "imaginary_wavenumber_cm⁻¹": 101}, "end": {"metals_about_the_emptied_site": "InZn3"}, "end_over_the_start_eV": {"r²SCAN": 0.0, "HSE06": -0.03, "DD-PBE0": -0.03, "HISS": -0.11, "HSE06, relaxed": -0.02}, "barrier_eV": {"r²SCAN": 0.72, "HSE06": 0.78, "DD-PBE0": 0.78, "HISS": 0.89, "HSE06, relaxed": 0.78}, "barrier's_range_across_methods": {"eV": 0.16, "percent_of_their_mean": 21}, "zero-point_change_eV": -0.04, "rates": {"100 °C": {"prefactor_THz": 38.0, "log10_of_the_rate_per_second": {"r²SCAN": 3.8, "HSE06": 3.1, "DD-PBE0": 3.0, "HISS": 1.6, "HSE06, relaxed": 3.1}, "range_in_decades": 2.2}, "250 °C": {"prefactor_THz": 34.0, "log10_of_the_rate_per_second": {"r²SCAN": 6.6, "HSE06": 6.1, "DD-PBE0": 6.0, "HISS": 5.0, "HSE06, relaxed": 6.1}, "range_in_decades": 1.6}, "400 °C": {"prefactor_THz": 33.0, "log10_of_the_rate_per_second": {"r²SCAN": 8.1, "HSE06": 7.7, "DD-PBE0": 7.7, "HISS": 6.9, "HSE06, relaxed": 7.7}, "range_in_decades": 1.2}}}]}, {"charge": "0", "start": {"vacant_O_site_in_the_perfect_film": {"its_metals_(and_how_many_O_each_has)": "Zn at 1.96 Å (4 O), Zn at 1.97 Å (5 O), Zn at 1.99 Å (4 O), In at 2.25 Å (6 O)", "Bader_charge_e": -1.29, "electron's_potential_energy_over_the_mean_at_O_eV": 0.2}, "trapped_electrons": {"of_the_highest_filled_level": "Zn with 3 O has 13% (and gains 0.40 e), Zn with 3 O has 13% (and gains 0.41 e), Zn with 3 O has 13% (and gains 0.38 e)", "closest_of_those_metals": "Zn–Zn at 2.59 Å, against 3.06 in the perfect film"}}, "search": "13 relaxations at neighbouring places, 11 NEBs and 17 saddles", "ionising": "It can give electrons to the conduction band. In r²SCAN the lowest such way found has its top 0.33 eV over the start. That is only an upper bound, and has no rate, since the band lies well over its true edge at this k-point.", "hops": "None with a converged saddle and its electrons trapped all the way was found within about 3.5 eV, which doesn't show that there is none."}], "note_on_the_runs": "A run of rough relaxations has up to four, with the time of all and the steps of the longest.", "run_times": ["rough r²SCAN relaxations of a search, in our DFT code, 7 runs (149 atoms): 56 to 848 s each on 4 vCPUs (AMD EPYC, Intel Xeon).", "rough r²SCAN bands, with their saddles and descents, in our DFT code, 33 runs (149 atoms): 88 to 1,680 s each on 8 vCPUs (AMD EPYC, Intel Xeon).", "rough r²SCAN bands, with their saddles and descents, in our DFT code (149 atoms): 685 s on 4 vCPUs (AMD EPYC).", "r²SCAN saddle search and single point, in our DFT code, 4 runs (149 atoms): 314 to 989 s each on 8 vCPUs (Intel Xeon).", "single points in HSE06, DD-PBE0, HISS, with the search for lower states, in our DFT code, 6 runs (149 atoms): 40 to 56 s each on one H100.", "HSE06 saddle search and single point, in our DFT code, 3 runs (149 atoms): 24 to 28 s each on one H100.", "r²SCAN relaxation and single point, in our DFT code, 3 runs (149 atoms): 263 to 429 s each on 8 vCPUs (Intel Xeon).", "HSE06 relaxation and single point, in our DFT code, 3 runs (149 atoms): 20 to 24 s each on one H100.", "the whole cell's rough r²SCAN force constants, by finite differences, in our DFT code, 4 runs (149 atoms): 138 to 183 s each on one H100."]}